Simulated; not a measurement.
{"formula": "AuOF", "space_group": "R-3", "property": "Bader charges", "method": {"name": "r²SCAN, with Bader's analysis of the density", "program": "our DFT code", "known_error": "In our tests on over 100 crystals, our DFT code's and VASP's mean charges of an element differed by 0.01 e in the median, and by about 0.3 e at most, in perchlorates, where our DFT code's match a calculation with all the electrons."}, "notes": ["A Bader charge is not an oxidation state: in a salt it's usually smaller, and in an alloy it also counts how the atoms share the space.", "Our own script averages the atoms' charges, and gives any maximum of the density on a bond between two like atoms of a non-metal or metalloid to those atoms.", "The values leave out spin–orbit coupling.", "The remaining notes are on the crystal's structure and ground state.", "In our tests on compounds of Rh, Ir, Pd, Pt or Au with oxygen or a halogen, the gap in r²SCAN was typically 30 to 50% narrower than HSE06's, which may itself be too wide."], "values": {"mean_charges_e": {"Au": 1.35, "O": -0.78, "F": -0.57}, "mean_basin_volumes_Å3": {"Au": 19.1, "O": 11.8, "F": 16.5}}, "structure": {"cell": {"a": 13.35, "c": 6.239}, "sites": [["Au", "18f", 0.0537, 0.4658, 0.1795], ["O", "18f", 0.0054, 0.5837, 0.1201], ["F", "18f", 0.0725, 0.2136, 0.7899]], "relaxed_in": "r²SCAN", "starting_structure": "a guess, made by putting other elements into another crystal's structure, and relaxing or resizing it with learned potentials"}, "ground_state": {"method": "r²SCAN", "program": "our DFT code", "energy_above_hull_meV_per_atom": 0, "magnetic_order": "none"}, "notes_on_the_results": {"notes": ["The basins leave out 11% of the cell, where the density is under 0.001 electrons per bohr³."]}, "run_times": {"this_property": ["Our DFT code, r²SCAN single point with Bader charges (18 atoms, 135 k-points): 22 s on 4 vCPUs (AMD EPYC)."]}}